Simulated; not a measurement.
{"property": "segregation of a dopant, solute or vacancy to a planar fault", "host": "InAs", "host_structure": "zinc-blende", "fault": "coherent twin boundary on (1 1 1)", "guest": "interstitial H, at a charge of +1", "series": ["Interstitials at the coherent twin boundary on (1 1 1) in zinc-blende InAs"], "definition": "A segregation energy is that of the cell with the guest at a site, less that with it at the reference, 6.9 Å from the fault's middle. A negative one means that the fault binds the guest. The twin is a rotated one, which keeps the crystal's polarity. The cell has a uniform background of opposite charge, and no free carriers. The record is for this charge alone, which needn't be the stable one. The fault is polar: in r²SCAN an electron's potential energy steps by +0.012 eV across it, as the height rises towards the cation face. So a positive guest lies 0.012 eV higher anywhere below the fault, until free carriers screen the step. Its energies are shifted to count from the crystal on the other side, with the repeated cell's own field taken out. Every method takes r²SCAN's step, so they agree more than they otherwise would.", "method": "r²SCAN, with plane waves and PAW, in a fixed periodic cell of 240 sites, in which the faults lie 18 Å apart and the guest 15.0 Å from its images. The learned potential PET-MAD, which knows no charge, relaxed 25 starts, in the empty spheres and bonds near the fault and far from it. r²SCAN relaxed every atom from 16 starts, among them the potential's lowest forms, shaken and without symmetry. The plane waves faded out smoothly about a cutoff of 510 eV, with Gaussian smearing of 0.01 eV, and energies are taken to zero width. The k-mesh was 2×2×1, shifted off Γ. The DFT code's search for lower electronic states ran on each final structure, and included magnetic ones. HSE06 and PBEsol repeated the main sites as single points on r²SCAN's structures, at 480 and 480 eV. The structures were scaled by 0.996 for PBEsol, which brings the pure host to that functional's own volume. There is no spin–orbit coupling, and no vibration or temperature. Neighbours are listed out to 3.23 Å, or to 1.22 times the nearest one's distance if that is more.", "known_errors": "No segregation energy has been checked against a measurement. Wider or longer cells moved ten guests' energies by 0.003 eV (3%) on average, and at most by 0.019. A search with about three times the starts, and harder shakes, changed one of 32 cases drawn at random by over 0.01 eV: an interstitial H, by 0.08. None of those guests had a lone pair.", "segregation_energy_on_the_lowest_site_found_in_the_fault's_own_layers_eV": {"r2SCAN": -0.027, "HSE06": -0.023, "PBEsol": -0.032}, "agreement": "The methods agree on the sign. They span 0.009, or 33% of their mean size.", "sites": [{"height_ang": 0.2, "segregation_energy_eV": {"r2SCAN": -0.027, "HSE06": -0.023, "PBEsol": -0.032}, "r2SCAN": {"neighbours_ang": "1 As at 1.534, 1 In at 2.117", "bader_charge_e": -0.32, "gap_on_a_mesh_that_misses_the_band_edges_eV": 1.11}}, {"height_ang": 0.61, "segregation_energy_eV": {"r2SCAN": 0.251}, "r2SCAN": {"neighbours_ang": "1 As at 1.523, 1 In at 2.758, 2 In at 2.848, 2 As at 3.080", "bader_charge_e": -0.23, "gap_on_a_mesh_that_misses_the_band_edges_eV": 1.12}}, {"height_ang": 1.69, "segregation_energy_eV": {"r2SCAN": 0.007}, "r2SCAN": {"neighbours_ang": "1 As at 1.528, 1 In at 2.121", "bader_charge_e": -0.32, "gap_on_a_mesh_that_misses_the_band_edges_eV": 1.11}}, {"height_ang": -1.85, "segregation_energy_eV": {"r2SCAN": 0.004}, "r2SCAN": {"neighbours_ang": "1 As at 1.532, 1 In at 2.119", "bader_charge_e": -0.32, "gap_on_a_mesh_that_misses_the_band_edges_eV": 1.11}}, {"height_ang": -3.35, "segregation_energy_eV": {"r2SCAN": 0.025}, "r2SCAN": {"neighbours_ang": "1 As at 1.530, 1 In at 2.111", "bader_charge_e": -0.32, "gap_on_a_mesh_that_misses_the_band_edges_eV": 1.11}}, {"height_ang": 3.71, "segregation_energy_eV": {"r2SCAN": -0.015}, "r2SCAN": {"neighbours_ang": "1 As at 1.530, 1 In at 2.145", "bader_charge_e": -0.31, "gap_on_a_mesh_that_misses_the_band_edges_eV": 1.12}}, {"height_ang": 5.22, "segregation_energy_eV": {"r2SCAN": 0.004}, "r2SCAN": {"neighbours_ang": "1 As at 1.531, 1 In at 2.112", "bader_charge_e": -0.32, "gap_on_a_mesh_that_misses_the_band_edges_eV": 1.12}}, {"height_ang": -5.37, "segregation_energy_eV": {"r2SCAN": 0.016}, "r2SCAN": {"neighbours_ang": "1 As at 1.531, 1 In at 2.114", "bader_charge_e": -0.32, "gap_on_a_mesh_that_misses_the_band_edges_eV": 1.12}}, {"height_ang": -6.86, "role": "the reference", "stands_at_eV": 0.012, "r2SCAN": {"neighbours_ang": "1 As at 1.532, 1 In at 2.114", "bader_charge_e": -0.32, "gap_on_a_mesh_that_misses_the_band_edges_eV": 1.12}}, {"height_ang": 7.77, "segregation_energy_eV": {"r2SCAN": 0.326}, "r2SCAN": {"neighbours_ang": "1 As at 1.522, 1 In at 2.766, 1 In at 2.781, 1 In at 2.790, 1 As at 3.059, 1 As at 3.079, 1 As at 3.089", "bader_charge_e": -0.22, "gap_on_a_mesh_that_misses_the_band_edges_eV": 1.07}}, {"height_ang": 8.74, "segregation_energy_eV": {"r2SCAN": 0.005}, "r2SCAN": {"neighbours_ang": "1 As at 1.531, 1 In at 2.112", "bader_charge_e": -0.32, "gap_on_a_mesh_that_misses_the_band_edges_eV": 1.12}}], "clean_fault_r2SCAN": {"energy_mJ_per_m2": 13.7, "expansion_along_the_normal_ang": 0.008, "volume_for_each_site_ang3": 28.51}, "perfect_crystal_r2SCAN": {"space_group": "F-43m (216)", "unstrained_cell_to_which_the_indices_refer": {"a_ang": 6.109, "b_ang": 6.109, "c_ang": 6.109, "alpha": 90.0, "beta": 90.0, "gamma": 90.0}, "bulk_modulus_at_fixed_shape_and_sites_GPa": 57, "unstrained_gap_eV": 0.09}, "structures_r2SCAN": {"about": "The atoms are those nearest the guest, in Å from it, with z along the fault's normal.", "cell_ang": [[12.959, -7.482, 0.0], [0.0, 14.964, 0.0], [0.0, 0.0, 35.287]], "at_a_height_of_0.2_ang": ["H 0.000 0.000 0.000", "As -0.001 -0.005 1.534", "In 0.000 -0.005 -2.117", "In 2.262 1.302 2.083", "In -2.265 1.302 2.083", "In -0.001 -2.620 2.082", "As 2.227 1.281 -2.460", "As -2.228 1.281 -2.460", "As 0.000 -2.577 -2.459", "As 2.160 3.752 1.129", "As -2.162 3.753 1.129", "As 4.334 -0.013 1.129", "As -4.335 -0.013 1.129", "As 2.173 -3.756 1.128", "As -2.175 -3.756 1.128", "In 2.149 3.771 -1.523", "In -2.149 3.771 -1.523", "In 4.345 -0.032 -1.523", "In -4.345 -0.032 -1.523", "In -2.196 -3.754 -1.523", "In 2.196 -3.754 -1.523"], "at_the_reference": ["H 0.000 0.000 0.000", "As 0.001 -0.001 1.532", "In 0.000 -0.003 -2.114", "In 0.000 2.613 2.082", "In -2.263 -1.309 2.083", "In 2.264 -1.309 2.083", "As 2.227 1.283 -2.451", "As -2.227 1.283 -2.450", "As 0.000 -2.575 -2.451", "As 2.172 3.748 1.123", "As -2.172 3.748 1.123", "As -4.333 0.004 1.123", "As 4.333 0.004 1.123", "As -2.161 -3.758 1.123", "As 2.161 -3.758 1.123", "In 2.142 3.776 -1.520", "In -2.142 3.776 -1.520", "In 4.344 -0.037 -1.520", "In -4.343 -0.037 -1.520", "In -2.201 -3.748 -1.520", "In 2.201 -3.748 -1.520"]}, "run_times": ["r²SCAN relaxation of the perfect crystal, in the DFT code (2 atoms): 10 s on 8 vCPUs (AMD EPYC).", "r²SCAN relaxation of a fault, with single points of it and of the perfect crystal, in the DFT code, 2 runs (20 to 40 atoms): 141 to 866 s each on 16 vCPUs (AMD EPYC, Intel Xeon).", "a search of a guest's sites and forms on the learned potential PET-MAD (240 atoms): 432 s on 16 vCPUs (AMD EPYC).", "r²SCAN runs of the wide cell without a guest, in the DFT code, 2 runs (240 atoms): 80 to 528 s each on 16 vCPUs (AMD EPYC).", "r²SCAN relaxation and single point of a guest at one site, in the DFT code, 14 runs (241 atoms): 644 to 3,621 s each on 32 vCPUs (AMD EPYC, Intel Xeon).", "r²SCAN relaxation and single point of a guest at one site, in the DFT code, 2 runs (241 atoms): 50 s each on one H100.", "HSE06 single points on r²SCAN's structures, in the DFT code (241 atoms): 154 s on one H100.", "PBEsol search for the perfect crystal's volume, in the DFT code (2 atoms): 4 s on 8 vCPUs (AMD EPYC).", "PBEsol single points on r²SCAN's structures, in the DFT code, 2 runs (241 atoms): 28 s each on one H100."]}